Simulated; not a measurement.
{"formula": "Mg2Rh2In3", "space_group": "C2/m", "property": "Bader charges", "method": {"name": "r²SCAN, with Bader's analysis of the density", "program": "our DFT code", "known_error": "In our tests on over 100 crystals, our DFT code's and VASP's mean charges of an element differed by 0.01 e in the median, and by about 0.3 e at most, in perchlorates, where our DFT code's match a calculation with all the electrons."}, "notes": ["Sites are numbered by element in the order of the structure's list, and are given only where an element's atoms differ by 0.05 e or more.", "A Bader charge is not an oxidation state: in a salt it's usually smaller, and in an alloy it also counts how the atoms share the space.", "Our own script averages the atoms' charges, and gives any maximum of the density on a bond between two like atoms of a non-metal or metalloid to those atoms.", "Electrons between the atoms, as in an electride, count as an atom's unless the density has a maximum there."], "values": {"mean_charges_e": {"Mg": 1.55, "Rh": -1.65, "In": 0.07}, "charges_of_unlike_sites_e": {"In1": 0.12, "In2": 0.04}, "mean_basin_volumes_Å3": {"Mg": 7.0, "Rh": 27.5, "In": 22.8}}, "structure": {"cell": {"a": 9.698, "b": 4.126, "c": 7.229, "beta": 108.28}, "sites": [["Mg", "4i", 0.3448, 0, 0.1856], ["Rh", "4i", 0.3571, 0, 0.8035], ["In", "2a", 0, 0, 0], ["In", "4i", 0.1342, 0, 0.4539]], "relaxed_in": "r²SCAN", "starting_structure": "a guess, made by putting other elements into another crystal's structure, and relaxing or resizing it with learned potentials"}, "ground_state": {"method": "r²SCAN", "program": "our DFT code", "energy_above_hull_meV_per_atom": 44, "magnetic_order": "none"}, "run_times": {"this_property": ["Our DFT code, r²SCAN single point with Bader charges (7 atoms, 720 k-points): 13 s on 16 vCPUs (AMD EPYC)."]}}